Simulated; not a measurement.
{"formula": "SrZnPoO5", "space_group": "C2/c", "property": "band gap", "method": {"name": "HSE06, without phonons or spin–orbit coupling, but for the values that name the coupling", "program": "dft", "known_error": "In our tests on 31 oxides and halides of Zn, Cd, Ga, In, Ge, Sn or Sb, HSE06's gap was nearly always narrower than the measured one, by 0.55 eV on average."}, "notes": ["The change that spin–orbit coupling makes to the gap is from HSE06 made self-consistent with it.", "Coordinates of k are in the reciprocal axes of the conventional cell.", "The remaining notes are on the crystal's structure and ground state.", "Nearly all the compounds of Po from which the hull is built are copies of like elements' compounds, so a missing competing phase is likelier than usual."], "structure": {"cell": {"a": 6.974, "b": 9.584, "c": 7.723, "beta": 114.16}, "sites": [["Sr", "4e", 0, 0.3353, 0.25], ["Zn", "4e", 0, 0.6915, 0.25], ["Po", "4a", 0, 0, 0], ["O", "4e", 0, 0.0757, 0.25], ["O", "8f", 0.0998, 0.1979, 0.5941], ["O", "8f", 0.1944, 0.4462, 0.9193]], "relaxed_in": "r²SCAN", "starting_structure": "a guess, made by putting other elements into another crystal's structure, with its cell estimated from like compounds, by learned potentials and a fit to DFT's volumes"}, "values": {"band_gap_eV": 2.04, "gap_type": "indirect", "valence_top_at": "zone-boundary point k = (0.5, 0.5, 0)", "conduction_bottom_at": "Γ", "least_direct_gap_eV": 2.08, "least_direct_gap_at": "Γ", "band_gap_with_spin_orbit_eV": 2.08, "least_direct_gap_with_spin_orbit_eV": 2.12}, "ground_state": {"method": "r²SCAN", "program": "dft", "energy_above_hull_meV_per_atom": 18, "band_gap_eV": 1.06, "band_gap_with_spin_orbit_eV": 1.09, "magnetic_order": "none"}, "run_times": {"this_property": ["HSE06 single point with band energies, 2 runs (16 atoms): 25 s (18 k-points, bands at 1 k-point) and 61 s (63 k-points, bands at 5 k-points) on 16 vCPUs (Intel Xeon).", "HSE06+SOC single point with band energies (16 atoms, 18 k-points, bands at 1 k-point): 4.7 min on 16 vCPUs (Intel Xeon).", "Together these used 99 vCPU-minutes."]}}